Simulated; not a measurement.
{"subject": "a clean grain boundary", "material": "RuAl (CsCl type)", "boundary": "Σ11 (113)[1-10] symmetric tilt boundary", "method": "Plane-wave PAW DFT in our DFT code, at 0 K, without vibrations or spin–orbit coupling. The cell is a periodic bicrystal of 56 atoms, with two equivalent boundaries about 13 Å apart. r²SCAN relaxed its atoms (to 0.01 eV/Å, from a shaken start in place of the program's test for saddles) and its third vector, with the other two held at r²SCAN's bulk lattice. The boundary's energy is the bicrystal's excess over the perfect crystal, on the same k-points in the plane. The work of separation is the energy to part one boundary into two faces in the same repeat, so it has no plastic work and no larger reconstruction. The faces are as the cut leaves them, and may keep part of the boundary. They may also be rough, or rebuild within that repeat as they relax. r²SCAN relaxed the faces on a coarser mesh, and their energy is on the bicrystal's. The values in PBEsol and RPBE are single points on r²SCAN's structures, scaled evenly to each method's own bulk volume. The bicrystal's mesh has 120 k-points, a Gaussian smearing of 0.15 eV is extrapolated to none, and the smooth cutoff's middle is 450 eV in r²SCAN, 450 eV in PBEsol and 450 eV in RPBE. The search for lower electronic states was on for these energies.", "search": "Potentials only proposed the structures. 488 trials, many with annealing, varied the grains' slide and the boundary's number of atoms, in repeats of up to 2 coincidence cells, at the crystal's own composition. Most ran on the learned potential NEP89, and the learned potential PET-MAD ranked the best. The first two searches, which were independent, ended on the same energy. r²SCAN relaxed 5 candidates, and this is the lowest that ended soundly, or the simplest within 0.003 J/m² plus 0.7% of it. The cut is the weaker in r²SCAN of the two weakest that the potential found in 601 trials, in the boundary's own repeat and a larger one. It tried flat and wavy cuts, and others from annealing which side each atom goes to, on a fitted count of broken bonds.", "lab_check": "Our energies of conducting compounds' boundaries have no lab check, as we found no usable measurement.", "our_tests": "These are of samples from all our crystals. Of 62 boundaries searched again, about three times as long and from other seeds, 4 fell by 3 to 5% in energy and no other by over 1%. In 30, grains 1.7 times as thick changed the energy by 1.3% on average (at most 6.5%), and the excess volume by 0.03 Å (10% of its mean). Relaxing 13 again, with no symmetry and the program's own tolerances and test for saddles, left 12 within 0.5%, while one grain of the other transformed. On six, VASP's r²SCAN was within 3% of our DFT code's in the work of separation, and in the energy within 4%, or 0.003 J/m² for a twin of 0.02.", "doubts": ["Its work of separation is an upper bound, as a larger repeat or a further search may find a weaker cut."], "geometry": {"relation": "The upper grain is the lower one turned by 180° about the boundary's normal.", "disorientation_deg": 50.5, "lower_grain's_directions": {"x": "[1-10]", "y": "[33-2]"}, "r²SCAN_lattice_constants_A": [2.983, 2.983, 2.983], "in_series": ["symmetric tilt about [1-10], at 50.5° (the tilt angle, which is 0° on (001))", "symmetric tilt about [11-2], at 63.0° (the tilt angle, which is 0° on (1-10))", "the misorientation of the (113) twin, on other planes through [1-10], at 0° (the plane's inclination to (113))"]}, "boundary_energy_J_m2": {"r²SCAN": 1.764, "PBEsol": 1.706, "RPBE": 1.539}, "work_of_separation_J_m2": {"r²SCAN": 3.6, "PBEsol": 3.87, "RPBE": 3.16}, "agreement": "The methods agree on the sign of the boundary's energy, and span 13% of r²SCAN's value. The methods agree on the sign of the work of separation, and span 20% of r²SCAN's value.", "r²SCAN_plain_faces": {"about": "r²SCAN relaxed the perfect crystal's slab, 14 Å thick or more and in its smallest repeat, at the flat cut on this plane that the potential found weakest. Where the grains' planes differ, it's the mean of their two slabs. The work to those faces is the work of that cleaving less the boundary's energy.", "work_of_cleaving_the_perfect_crystal_J_m2": 5.6, "work_of_separation_to_those_faces_J_m2": 3.84}, "r²SCAN_form": {"about": "A bond joins unlike atoms within 3.23 Å, so any between like atoms go uncounted. An atom is disturbed if its nearest shells, of twelve or more atoms, lie, as a root mean square, over a tenth of the shortest bond from their places in either grain. A hole's radius is the distance from its middle to the nearest nucleus. Counts are for one boundary.", "excess_volume_A3_per_A2": 0.31, "repeat_in_coincidence_cells": 1, "repeat's_area_A2": 29.5, "the_boundary's_plane_is": "a mirror", "disturbed_atoms_per_nm2": 30.5, "net_bonds_missing_per_nm2": 6.8, "bonds_cut_in_separation_per_nm2": 64.4, "shortest_distances_A": {"bicrystal": {"Al–Al": 2.78, "Al–Ru": 2.41, "Ru–Ru": 2.49}, "bulk": {"Al–Al": 2.98, "Al–Ru": 2.58, "Ru–Ru": 2.98}}, "roomiest_hole's_radius_A": {"bicrystal": 2.13, "bulk": 1.67}}, "r²SCAN_sites": {"about": "The 9 most disturbed of the boundary's unlike sites, and then the bulk's.", "columns": ["element", "height_over_the_boundary_A", "in_each_repeat", "bonds", "shortest_bond_A", "mean_bond_A", "voronoi_volume_A3", "bader_charge_e"], "rows": [["Al", 0.0, 1, 7, 2.41, 2.48, 12.5, 2.07], ["Ru", 0.0, 1, 8, 2.48, 2.62, 14.1, -2.37], ["Al", 0.0, 1, 9, 2.57, 2.88, 17.0, 1.64], ["Ru", 1.24, 2, 7, 2.5, 2.57, 13.2, -1.92], ["Al", 1.41, 2, 7, 2.57, 2.6, 14.5, 1.93], ["Ru", 2.0, 2, 8, 2.41, 2.68, 14.2, -1.82], ["Ru", 2.68, 2, 8, 2.54, 2.65, 14.0, -1.82], ["Al", 3.41, 2, 8, 2.5, 2.56, 13.2, 2.11], ["Al", 2.45, 2, 8, 2.54, 2.59, 13.2, 2.11], ["Ru", "bulk", null, 8, 2.58, 2.58, 13.3, -2.12], ["Al", "bulk", null, 8, 2.58, 2.58, 13.3, 2.12]]}, "r²SCAN_other_forms": [{"repeat_in_coincidence_cells": 2, "boundary_energy_J_m2": 1.758, "excess_volume_A3_per_A2": 0.4}, {"repeat_in_coincidence_cells": 1, "boundary_energy_J_m2": 1.818, "excess_volume_A3_per_A2": 0.27}], "r²SCAN_structure": {"about": "The relaxed bicrystal, in Cartesian Å. One boundary lies at z = 12.90, and the other at about 0.", "cell": [[4.219, 0.0, 0.0], [2.109, 6.996, 0.0], [0.0, 0.0, 25.796]], "atoms": ["Al 2.11 3.15 0.00", "Al 4.22 5.10 0.00", "Ru 2.11 0.67 0.00", "Ru 4.22 2.60 1.24", "Al 4.22 0.03 1.41", "Ru 2.11 4.50 2.00", "Al 2.11 1.85 2.45", "Ru 4.22 6.28 2.68", "Al 4.22 3.85 3.41", "Ru 4.22 1.25 3.75", "Al 2.11 5.73 4.22", "Ru 2.11 3.17 4.65", "Al 2.11 0.60 5.04", "Ru 4.22 5.11 5.59", "Al 4.22 2.55 6.00", "Ru 0.00 0.00 6.45", "Al 2.11 4.45 6.90", "Ru 2.11 1.89 7.31", "Al 4.22 6.40 7.85", "Ru 4.22 3.83 8.24", "Al 4.22 1.26 8.68", "Ru 2.11 5.75 9.15", "Al 2.11 3.15 9.48", "Ru 2.11 0.71 10.22", "Al 4.22 5.15 10.44", "Ru 4.22 2.50 10.90", "Al 2.11 6.97 11.48", "Ru 2.11 4.40 11.65", "Al 4.22 3.84 12.90", "Al 2.11 1.90 12.90", "Ru 4.22 6.32 12.90", "Ru 2.11 4.40 14.14", "Al 2.11 6.97 14.31", "Ru 4.22 2.50 14.89", "Al 4.22 5.15 15.35", "Ru 2.11 0.71 15.58", "Al 2.11 3.15 16.31", "Ru 2.11 5.75 16.65", "Al 4.22 1.26 17.12", "Ru 4.22 3.83 17.55", "Al 4.22 6.40 17.94", "Ru 2.11 1.89 18.48", "Al 2.11 4.45 18.90", "Ru 0.00 0.00 19.35", "Al 4.22 2.55 19.80", "Ru 4.22 5.11 20.21", "Al 2.11 0.60 20.75", "Ru 2.11 3.17 21.14", "Al 2.11 5.73 21.57", "Ru 4.22 1.25 22.05", "Al 4.22 3.85 22.38", "Ru 4.22 6.28 23.12", "Al 2.11 1.85 23.34", "Ru 2.11 4.50 23.80", "Al 4.22 0.03 24.38", "Ru 4.22 2.60 24.55"]}, "notes_on_the_results": {"doubts": ["In r²SCAN, PBEsol and RPBE the cleaved cell is spin-polarised."]}, "run_times": ["search for the boundary's low forms, on the learned potential NEP89 (in LAMMPS) and the learned potential PET-MAD, 2 runs: 269 to 422 s each on 16 vCPUs (AMD EPYC).", "r²SCAN relaxation of the bulk, in our DFT code (2 atoms): 21 s on 16 vCPUs (AMD EPYC).", "r²SCAN relaxation of one form of the boundary, with single points of it and of the perfect crystal, in our DFT code, 5 runs (56 to 112 atoms): 71 to 254 s each on 16 vCPUs (AMD EPYC).", "r²SCAN single points of the bicrystal and the perfect crystal, in our DFT code, 2 runs (56 atoms): 257 to 376 s each on 16 vCPUs (AMD EPYC).", "search for the weakest cut, on the learned potential PET-MAD, 2 runs (56 to 112 atoms): 38 to 71 s each on 16 vCPUs (AMD EPYC, Intel Xeon).", "r²SCAN relaxation and single point of the cleaved cell, in our DFT code, 2 runs (56 atoms): 807 to 1,349 s each on 16 vCPUs (AMD EPYC).", "search for the weakest cut, by annealing on broken bonds and then on the learned potential PET-MAD, 2 runs (56 to 112 atoms): 146 to 322 s each on 16 vCPUs (AMD EPYC).", "r²SCAN relaxation and single point of the cleaved cell, in our DFT code, 3 runs (32 to 56 atoms): 28 to 88 s each on one H100.", "PBEsol relaxation of the bulk, in our DFT code (2 atoms): 11 s on 16 vCPUs (AMD EPYC).", "PBEsol single points of the bicrystal and the perfect crystal, in our DFT code (56 atoms): 153 s on 16 vCPUs (AMD EPYC).", "PBEsol single point of the cleaved cell, in our DFT code (56 atoms): 23 s on one H100.", "RPBE relaxation of the bulk, in our DFT code (2 atoms): 16 s on 16 vCPUs (AMD EPYC).", "RPBE single points of the bicrystal and the perfect crystal, in our DFT code (56 atoms): 159 s on 16 vCPUs (AMD EPYC).", "RPBE single point of the cleaved cell, in our DFT code (56 atoms): 23 s on one H100.", "r²SCAN single points of the bicrystal and the perfect crystal, in our DFT code (112 atoms): 376 s on 32 vCPUs (AMD EPYC).", "search for the perfect crystal's weakest flat cut, on the learned potential PET-MAD (32 atoms): 19 s on 8 vCPUs (AMD EPYC)."]}